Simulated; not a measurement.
{"property": "ideal tensile strength", "host": "TiN", "host_structure": "rock-salt", "load": "tension along [1 0 0]", "guest": "V on 1 of 8 Ti sites", "cell": "Ti7VN8", "series": ["The ideal strength of rock-salt TiN in tension along [1 0 0], with a guest on 1 of 8 Ti sites", "The ideal strength of rock-salt TiN in tension along [1 0 0], by its share of V on Ti sites"], "definition": "The crystal is stretched along [1 0 0], which is z, with its atoms and the other five stresses relaxed. The x axis is along [0 1 0]. The guests form an ordered, neutral superlattice, whether or not so much would dissolve. Its planes of guests can set the peak, so a random solution's strength may be quite different. The ideal strength is the first peak of the true stress against the engineering strain, along a path that keeps the cell's periodicity and the symmetry that the load leaves. It is an upper bound for a crystal with no defects, and real ones usually fail far below it.", "method": "r²SCAN, PBEsol and RPBE each relaxed the crystal and followed its own path, in VASP 6.6.1 (a patched build), in a cell of 16 atoms with 729 k-points and Methfessel–Paxton smearing of 0.2 eV. All values are from plane waves to 600 eV and the PAW datasets Ti_sv_GW, V_sv_GW and N_GW_new. Stresses were corrected for the basis's Pulay stress. An optimiser of ours relaxed whatever the load's symmetry leaves free, until what was left should change the stress by about 1% or 0.02 GPa, though a point, even the peak, can be some 6% high where the crystal is about to give way. The highest point was then nudged, within that symmetry, and relaxed again more tightly. A fall of under 2% or 0.12 GPa isn't counted as a peak. The peak is the highest calculated point, so its strain can be off by half a step, and its stress can be about 2% low. The runs had collinear spin, from a moment on the guest. With no load, the cell was also relaxed from a shake, which found nothing over 0.015 eV lower. The pure host that it's compared with was followed in the same supercell, with only the symmetry of the guest's site, so that it too can give way by a soft phonon that those allow. The pure host's path, on its own usual k-mesh, was tested near its highest stress, and further back if it was unstable there. The test took the phonons by finite displacements (Phonopy), at the 16 wavevectors of a supercell of 32 atoms with 216 k-points, and long waves in every direction from the elastic constants under that stress. It misses instabilities at other wavevectors, and any that has healed by that strain. Wavevectors are in the conventional cell's reciprocal vectors. There is no spin–orbit coupling, zero-point motion or temperature.", "known_errors": "Values of this sort haven't been checked against measurements. In a sample of cases, a finer k-mesh with less smearing moved most peaks by under 1%, but several metals' by up to 7%. Where a curve pauses, the mesh can also decide whether that pause counts as the first peak, and so change the value severalfold. Single points in a second code, our DFT code, on the same structures gave most peak stresses within 2%, and all over 1 GPa within 6%. A metal's first slope is less certain than its peak. In tests of a metal with a guest, the finer mesh moved changes from the pure host of under 20% by up to 2 percentage points, so a smaller change means little.", "doubts": ["Some of these results are doubtful; see the notes after them."], "peak_stress_GPa": {"r2SCAN": 34.0, "PBEsol": 35.4, "RPBE": 28.2}, "strain_at_the_peak_percent": {"r2SCAN": 15.0, "PBEsol": 15.0, "RPBE": 13.6}, "how_the_path_ends": {"r2SCAN, PBEsol and RPBE": "The stress passes through a smooth peak."}, "earlier_instability": "Whether a distortion that the path forbids sets in earlier wasn't tested. In r²SCAN, in the pure host, the path becomes unstable at about 7.6% strain and 28.1 GPa, which is 83% of its highest stress of 34.1 in its own cell, by a soft phonon at q = (0.5, 0, -0.5). So the guest's cell may not reach its peak either.", "pure_host_peak_stress_on_the_same_k_points_GPa": {"r2SCAN": 34.0, "PBEsol": 35.5, "RPBE": 28.3}, "agreement_on_the_change": "Every method is within 2 percentage points of zero.", "unstrained_crystal": {"space_group": "Fm-3m (225)", "conventional_cell_to_which_the_indices_refer_as_a_mean_over_the_supercell": {"r2SCAN": {"a_ang": 4.225}, "PBEsol": {"a_ang": 4.187}, "RPBE": {"a_ang": 4.261}}, "volume_that_the_guest_adds_good_to_about_1_r2SCAN_ang3": -0.7, "guest_moment_r2SCAN_muB": 1.55, "structure_r2SCAN": {"cell_ang": [[4.225, 4.225, 0.0], [-4.225, 0.0, 4.225], [0.0, -4.225, 4.225]], "atoms_ang": ["N 2.113 2.113 2.113", "Ti 2.113 0.000 2.113", "N 0.000 -2.104 4.225", "Ti 0.000 2.113 2.113", "N -2.104 0.000 4.225", "Ti -2.113 -2.113 4.225", "N 0.000 0.000 6.329", "Ti 2.113 2.113 0.000", "N 0.000 0.000 2.121", "Ti 0.000 -2.113 2.113", "N 2.104 0.000 4.225", "Ti -2.113 0.000 2.113", "N 0.000 2.104 4.225", "Ti 0.000 0.000 4.225", "N -2.113 -2.113 6.338", "V 0.000 0.000 0.000"]}}, "path_r2SCAN": {"columns": ["strain_percent", "stress_GPa", "energy_meV_per_atom", "volume_change_percent", "strain_along_x_percent", "strain_along_y_percent", "the_V–N_bond_that_stretches_most_ang", "moment_muB_per_cell"], "rows": ["0.0 | -0.03 | 0.0 | 0.0 | 0.0 | 0.0 | 2.121 | 1.22", "1.0 | 5.31 | 1.6 | 0.7 | -0.2 | -0.2 | 2.143 | 1.22", "2.5 | 12.2 | 9.4 | 1.6 | -0.4 | -0.4 | 2.176 | 1.21", "5.0 | 21.3 | 34.1 | 3.4 | -0.8 | -0.8 | 2.231 | 1.22", "7.5 | 27.7 | 69.8 | 5.1 | -1.1 | -1.1 | 2.286 | 1.24", "10.0 | 31.7 | 112.8 | 6.8 | -1.4 | -1.4 | 2.342 | 1.27", "12.5 | 33.6 | 159.6 | 8.6 | -1.8 | -1.8 | 2.398 | 1.32", "15.0 | 34.0 | 207.6 | 10.2 | -2.1 | -2.1 | 2.456 | 1.41", "17.5 | 33.4 | 255.1 | 11.9 | -2.4 | -2.4 | 2.516 | 1.53", "20.0 | 32.2 | 301.1 | 13.6 | -2.7 | -2.7 | 2.578 | 1.65"]}, "path_PBEsol_strain_percent_and_stress_GPa": "0.0 0.0; 1.0 5.63; 2.5 13.0; 5.0 22.7; 7.5 29.5; 10.0 33.6; 12.5 35.3; 15.0 35.4; 17.5 34.7", "path_RPBE_strain_percent_and_stress_GPa": "0.0 0.0; 1.0 4.61; 2.5 10.6; 5.0 18.4; 7.5 23.9; 10.0 27.0; 12.5 28.1; 13.6 28.2; 15.0 28.1; 17.5 27.3", "at_the_highest_stress_r2SCAN": {"space_group": "I4/mmm (139)", "stresses_xx_yy_zz_yz_xz_xy_GPa_tension_positive": [-0.02, -0.02, 34.0, 0.0, 0.0, 0.0], "bonds_in_the_cell_with_their_lengths_unstrained_and_here_ang": ["2 V–N: 2.12 to 2.46", "12 Ti–N: 2.11 to 2.43", "2 Ti–N: 2.10 to 2.40", "4 V–N: 2.12 to 2.08", "24 Ti–N: 2.11 to 2.07", "4 Ti–N: 2.10 to 2.06"], "structure": {"cell_ang": [[4.137, 4.137, 0.0], [-4.137, 0.0, 4.859], [0.0, -4.137, 4.859]], "atoms_ang": ["N 2.068 2.068 2.429", "Ti 2.068 0.000 2.429", "N 0.000 -2.060 4.859", "Ti 0.000 2.068 2.429", "N -2.060 0.000 4.859", "Ti -2.068 -2.068 4.859", "N 0.000 0.000 7.262", "Ti 2.068 2.068 0.000", "N 0.000 0.000 2.456", "Ti 0.000 -2.068 2.429", "N 2.060 0.000 4.859", "Ti -2.068 0.000 2.429", "N 0.000 2.060 4.859", "Ti 0.000 0.000 4.859", "N -2.068 -2.068 7.288", "V 0.000 0.000 0.000"]}}, "notes_on_the_results": {"doubts": ["In PBEsol the cell's moment is 0.2 μB with no load and 0.7 at the highest stress, where r²SCAN starts with 1.2, so it may follow another magnetic state."]}, "run_times": ["r²SCAN relaxation of the crystal, in VASP, 2 runs (2 atoms): 29 to 165 s each on 16 vCPUs (AMD EPYC).", "r²SCAN relaxations of the crystal with its guest, in VASP (16 atoms): 3,345 s on 32 vCPUs (Intel Xeon).", "r²SCAN relaxations along the path, in VASP, 10 runs (16 atoms): 751 to 2,646 s each on 32 vCPUs (AMD EPYC, Intel Xeon).", "r²SCAN relaxations along the path, in VASP (2 atoms): 440 s on 16 vCPUs (AMD EPYC).", "r²SCAN phonons and stiffness of the unstrained crystal, in VASP (32 atoms): 1,745 s on 32 vCPUs (AMD EPYC).", "r²SCAN phonons and stiffness of the strained crystal, in VASP, 3 runs (32 atoms): 2,077 to 3,383 s each on 32 vCPUs (AMD EPYC, Intel Xeon).", "r²SCAN relaxation of the crystal, in VASP (16 atoms): 122 s on 32 vCPUs (AMD EPYC).", "PBEsol relaxation of the crystal, in VASP, 2 runs (16 atoms): 198 to 809 s each on 32 vCPUs (AMD EPYC).", "PBEsol relaxations along the path, in VASP, 6 runs (16 atoms): 1,205 to 2,230 s each on 32 vCPUs (AMD EPYC, Intel Xeon).", "RPBE relaxation of the crystal, in VASP, 2 runs (16 atoms): 113 to 725 s each on 32 vCPUs (AMD EPYC).", "RPBE relaxations along the path, in VASP, 6 runs (16 atoms): 800 to 1,544 s each on 32 vCPUs (AMD EPYC, Intel Xeon)."]}